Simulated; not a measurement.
{"property": "nucleation of a metal on a surface: a small cluster, flat against heaped", "metal": "Zn", "atoms": 2, "substrate": "bare tetragonal W₂N(001), of the β-Mo₂N type", "series": ["Zn clusters on bare tetragonal W₂N(001), of the β-Mo₂N type, by the number of atoms", "Clusters of 2 atoms on bare tetragonal W₂N(001), of the β-Mo₂N type, by the metal", "Clusters of 2 Zn atoms, by the substrate"], "slab": "The slab was cut from the bulk crystal, with 4 atomic layers. The lowest 2 are held at the bulk's places. Its cell has 96 atoms. This ordered crystal is a model of the cubic phase, whose N atoms are disordered. So a structure in which the slab's atoms have moved far can count some of that gain as binding.", "method": "Plane-wave PAW DFT, with a dipole correction, a 3×3 k-mesh and 0.15 eV of Gaussian smearing, from which the energies are extrapolated to none. PBEsol (cutoff 510 eV) chose the structures. r²SCAN+rVV10 (510 eV) and RPBE (510 eV) relaxed those again wherever they give a value, with no wider search. All are on r²SCAN+rVV10's lattice. In the DFT code each final energy had a search for lower electronic states with collinear spins, which doesn't try every magnetic order. There is no spin–orbit, zero-point or thermal term, and no vibrations were calculated. The free atom is in each method's lowest state, which needn't be the real atom's.", "search": "The learned potentials PET-MAD-S v1.6.0 and PET-OMat-S v1.0.0 (with D3) and a third one relaxed 350 random, grown and altered starts, and any that split or came within 4.3 Å of its periodic image was dropped. PBEsol at 450 eV on a 2×2 k-mesh shifted off Γ began to relax 8 of their low structures, and went on with 4, of which 3 had the full settings. A potential also chose some of the relaxations' steps, but every structure here ends on DFT's own forces (at most 0.06 eV/Å, or 0.08 in the other relaxed methods).", "definitions": "A cluster is heaped if an atom sits on top of others, or stands over 1.2 Å above one and clearly further from the slab, so an upright one counts. Any other is called flat, and can be tilted, puckered or even three-dimensional. Either may be a saddle. One under which a bond of the slab has parted counts apart, as reacted. Reactions, alloying and defects weren't searched for. But for their difference, the energies are of the lower of flat and heaped, and a positive binding is a gain.", "known_errors": "This method missed our own marks against measurements. In r²SCAN+rVV10, dimers' binding on metals had a median error of 47% (0.09 eV; always guessing the measured median gives 34%), too strong in 6 of 14, with the right sign in 10 of 11 changes over 0.1 eV. Lone atoms' binding, nearly all on metals, had a median error of 26% (0.53 eV; always guessing the measured median gives 15%), too strong in 21 of 26, with the right sign in 48 of 62 changes over 0.1 eV. Whether the flat cluster of six is the lower gave the observed wetting in 50 of 59 pairs, and wrongly said 'wets' in 9 and 'does not wet' in 0, while guessing that metals alone are wetted gets 50. No nitride, silica or passivated face was among these. A search of twice the effort from another seed, on 25 random pairs of this sort, ended over 0.1 eV lower for 8 of 129 structures and as much higher for 1 (by at most 1.2 eV, or 11% of that one's binding against free atoms). It found 6 forms that the first hadn't, and missed 3. With a denser mesh (and a metal one layer thicker) or a wider sheet, the binding per atom of 12 clusters of four against free atoms moved by at most 0.09 eV (2%). Heaped less flat moved by at most 0.11 eV (10% of its mean size), but for one case whose new search missed the lowest heap, by 2.0 eV.", "doubts": ["Some of these results are doubtful; see the notes after them."], "energies_eV": {"heaped less flat, for the whole cluster (positive if flat is lower)": {"PBEsol": 0.96, "r²SCAN+rVV10": 1.13, "RPBE": 0.44}, "binding per atom, against lone adatoms": {"PBEsol": -0.29, "r²SCAN+rVV10": -0.24, "RPBE": -0.22}, "binding of the last atom, against a lone adatom": {"PBEsol": -0.59, "r²SCAN+rVV10": -0.48, "RPBE": -0.44}, "energy per atom over the bulk metal": {"PBEsol": -0.14, "r²SCAN+rVV10": -0.19, "RPBE": -0.12}, "binding per atom, against free atoms": {"PBEsol": 1.72, "r²SCAN+rVV10": 1.87, "RPBE": 0.86}}, "agreement_on_the_sign": {"heaped less flat, for the whole cluster (positive if flat is lower)": "all 3 methods agree", "binding per atom, against lone adatoms": "all 3 methods agree"}, "structures_in_PBEsol": {"surface_cell_ang": [[12.1, 0.0], [0.0, 12.1]], "flat": {"shape": "a line", "raised_atoms": 0, "distances_between_neighbours_ang": [2.77], "each_atom's_nearest_in_the_slab_ang": ["N 2.11", "W 2.64, W 2.68, W 2.69, W 2.73"], "heights_over_the_clean_slab's_highest_atom_but_H_ang": [1.72, 1.35], "largest_move_of_a_slab_atom_but_H_ang": 0.38, "bader_charge_e": -0.05, "atoms'_Hirshfeld_moments_muB": [0.0, 0.0], "moment_of_the_cell_muB": 0.0, "work_function_eV": 4.19, "binding_within_the_cluster_lifted_off_and_frozen_eV": 0.12, "binding_of_that_frozen_cluster_to_the_slab_eV": 3.32, "distance_to_its_periodic_image_ang": 9.4, "atoms_from_its_middle_ang": ["Zn -1.37 0.04 0.19", "Zn 1.37 -0.04 -0.19"], "nearest_slab_atoms_ang": ["N -1.53 -0.03 -1.92", "W 0.03 1.60 -1.76", "W 2.95 -1.52 -1.76", "W -0.05 -1.55 -1.90", "W 2.98 1.44 -1.83", "W -3.03 1.45 -1.88", "W -3.10 -1.58 -1.76", "W 1.51 0.01 -3.54", "N 1.51 -3.12 -1.58"]}, "heaped": {"shape": "a line", "raised_atoms": 1, "distances_between_neighbours_ang": [2.49], "each_atom's_nearest_in_the_slab_ang": ["W 4.50", "W 2.66, W 2.67, W 2.71, W 2.71"], "heights_over_the_clean_slab's_highest_atom_but_H_ang": [3.86, 1.38], "largest_move_of_a_slab_atom_but_H_ang": 0.08, "bader_charge_e": -0.1, "atoms'_Hirshfeld_moments_muB": [0.0, 0.0], "moment_of_the_cell_muB": 0.0, "work_function_eV": 3.96, "binding_within_the_cluster_lifted_off_and_frozen_eV": 0.01, "binding_of_that_frozen_cluster_to_the_slab_eV": 2.47, "distance_to_its_periodic_image_ang": 12.1, "atoms_from_its_middle_ang": ["Zn 0.09 -0.09 1.24", "Zn -0.09 0.09 -1.24"], "nearest_slab_atoms_ang": ["W -1.59 1.58 -2.85", "W 1.41 -1.41 -2.85", "W 1.40 1.58 -2.94", "W -1.58 -1.40 -2.94", "W -0.09 0.09 -4.62", "N -3.16 0.09 -2.68", "N -0.10 3.16 -2.68", "N 2.98 0.08 -2.68", "N -0.08 -2.98 -2.68"]}}, "lone_adatom": {"binding_against_the_free_atom_eV": {"PBEsol": 2.01, "r²SCAN+rVV10": 2.11, "RPBE": 1.08}, "in_PBEsol": {"each_atom's_nearest_in_the_slab_ang": ["W 2.65, W 2.65, W 2.69, W 2.69"], "heights_over_the_clean_slab's_highest_atom_but_H_ang": [1.33], "largest_move_of_a_slab_atom_but_H_ang": 0.07, "bader_charge_e": -0.14, "atoms'_Hirshfeld_moments_muB": [0.0], "moment_of_the_cell_muB": 0.0, "work_function_eV": 4.13}}, "free_atom's_unpaired_electrons": {"PBEsol": 0.0, "r²SCAN+rVV10": 0.0, "RPBE": 0.0}, "bulk_metal_cohesive_energy_eV": {"PBEsol": 1.58, "r²SCAN+rVV10": 1.69, "RPBE": 0.74}, "clean_slab_in_PBEsol": {"work_function_eV": 4.0}, "notes_on_the_results": {"doubts": ["The program questioned the state or energy of the lone adatom in r²SCAN+rVV10 (unconfirmed_state) and the heaped cluster in r²SCAN+rVV10 (unconfirmed_state).", "The clean slab is magnetic in r²SCAN+rVV10, which may be an artefact, and the energies there include whatever of that magnetism the metal quenches."]}, "run_times": ["relaxations with a learned potential, and not DFT, 5 runs (97 to 98 atoms): 1 to 13 s each on one shared H100.", "search for a cluster's structures on the learned potential PET-MAD-S v1.6.0, 2 runs (97 to 98 atoms): 189 to 354 s each on 8 vCPUs (Intel Xeon).", "search for a cluster's structures on the learned potential PET-OMat-S v1.0.0, 2 runs (97 to 98 atoms): 104 to 364 s each on 8 vCPUs (AMD EPYC, Intel Xeon).", "PBEsol points of a first look at a cluster, in the DFT code, 5 runs (97 to 98 atoms): 10 to 11 s each on one H100.", "PBEsol points of a first look at a cluster (first steps chosen on PET-MAD-S v1.6.0, corrected to them), in the DFT code, 2 runs (97 to 98 atoms): 19 s each on one H100.", "PBEsol points of a first look at a cluster (first steps chosen on PET-OMat-S v1.0.0, corrected to them), in the DFT code, 8 runs (97 to 98 atoms): 17 to 24 s each on one H100.", "PBEsol points that relax a cluster (first steps chosen on PET-OMat-S v1.0.0, corrected to them), in the DFT code (98 atoms): 45 s on one H100.", "PBEsol points that relax a cluster, with the search for lower states, in the DFT code, 3 runs (98 atoms): 34 to 98 s each on one H100.", "r²SCAN+rVV10 points that relax a cluster, with the search for lower states, in the DFT code, 2 runs (98 atoms): 102 to 152 s each on one H100.", "RPBE points that relax a cluster, with the search for lower states, in the DFT code, 2 runs (98 atoms): 41 to 44 s each on one H100.", "PBEsol single points of a cluster lifted off its slab, with the search for lower states, in the DFT code, 2 runs (2 atoms): 8 s each on one H100.", "r²SCAN+rVV10 relaxation of a clean slab (96 atoms): 3,989 s on 16 vCPUs (AMD EPYC).", "PBEsol relaxation of a clean slab, 2 runs (96 atoms): 215 to 788 s each on 16 vCPUs (AMD EPYC).", "test of whether clusters break a slab's bonds, on the learned potential PET-MAD-S v1.6.0 (100 atoms): 150 s on 4 vCPUs (AMD EPYC).", "test of whether clusters break a slab's bonds, on the learned potential PET-OMat-S v1.0.0 (100 atoms): 106 s on 4 vCPUs (AMD EPYC).", "drawing of a cluster's random starts, 14 runs (97 to 102 atoms): 2 to 4 s each on 4 vCPUs (AMD EPYC).", "PBEsol points that relax a cluster, with the search for lower states (first steps chosen on PET-OMat-S v1.0.0, corrected to them), in the DFT code (97 atoms): 37 s on one H100.", "r²SCAN+rVV10 points that relax a cluster, with the search for lower states (first steps chosen on PET-OMat-S v1.0.0, corrected to them), in the DFT code (97 atoms): 157 s on one H100.", "RPBE relaxation of a clean slab, 2 runs (96 atoms): 201 to 962 s each on 16 vCPUs (AMD EPYC).", "RPBE points that relax a cluster, with the search for lower states (first steps chosen on PET-OMat-S v1.0.0, corrected to them), in the DFT code (97 atoms): 47 s on one H100.", "PBEsol single point of a clean slab, with the search for lower states, in the DFT code (96 atoms): 452 s on 16 vCPUs (AMD EPYC).", "PBEsol states of a free atom in the DFT code (1 atoms): 13 s on 8 vCPUs (AMD EPYC).", "PBEsol relaxation of a bulk metal in the DFT code (2 atoms): 9 s on 8 vCPUs (AMD EPYC).", "r²SCAN+rVV10 single point of a clean slab, with the search for lower states, in the DFT code (96 atoms): 116 s on one H100.", "r²SCAN+rVV10 states of a free atom in the DFT code (1 atoms): 29 s on 8 vCPUs (AMD EPYC).", "r²SCAN+rVV10 relaxation of a bulk metal in the DFT code (2 atoms): 12 s on 8 vCPUs (AMD EPYC).", "RPBE single point of a clean slab, with the search for lower states, in the DFT code (96 atoms): 807 s on 16 vCPUs (AMD EPYC).", "RPBE states of a free atom in the DFT code (1 atoms): 15 s on 8 vCPUs (AMD EPYC).", "RPBE relaxation of a bulk metal in the DFT code (2 atoms): 10 s on 8 vCPUs (AMD EPYC)."]}